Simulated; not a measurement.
{"formula": "Lu4Hf3O12", "space_group": "P-1", "property": "Raman spectrum", "method": {"name": "harmonic modes at Γ, from force constants, Born charges and Raman tensors by perturbation theory in r²SCAN, with Placzek's formula for a powder's areas at 532 nm and 300 K, off resonance", "program": "The DFT code, with our own scripts for the modes, their symmetries and their areas", "known_error": "In our tests on 40 insulators, half of 110 measured Raman lines were met within 1.4%, and nine in ten within 7%; the line of largest area was the one that is measured strongest in 8 of 10 crystals (whose spectra we took from memory), and no efficiency was set against a measured one."}, "notes": ["Strongest means of largest area. Widths aren't calculated, and a narrow line may stand taller.", "Only a few kinds of bond are examined in naming a mode's motion, so it may also stretch others.", "The values leave out spin–orbit coupling.", "The remaining notes are on the crystal's structure and ground state.", "The gap in r²SCAN is typically 20 to 30% too narrow, by our tests.", "With spin–orbit coupling a gap in r²SCAN is usually too narrow, so it needn't be nearer the real one than the gap without."], "caution": "Some of these results are doubtful; see the notes after them.", "values": {"lines_allowed_by_symmetry": 27, "strongest_line_cm-1": 457, "strongest_line_percent_of_area": 10, "strongest_line_efficiency_1e-9_per_cm_per_sr": 27, "total_efficiency_1e-9_per_cm_per_sr": 280, "lines": [{"frequency_cm-1": 93, "symmetry": "Ag", "area_percent_of_strongest": 35, "kinetic_energy_and_motion": "Hf 52%, Lu 41%"}, {"frequency_cm-1": 102, "symmetry": "Ag", "area_percent_of_strongest": 8, "kinetic_energy_and_motion": "Lu 92%"}, {"frequency_cm-1": 113, "symmetry": "Ag", "area_percent_of_strongest": 10, "kinetic_energy_and_motion": "Lu 80%, Hf 17%"}, {"frequency_cm-1": 120, "symmetry": "Ag", "area_percent_of_strongest": 10, "kinetic_energy_and_motion": "Lu 74%, Hf 23%"}, {"frequency_cm-1": 145, "symmetry": "Ag", "area_percent_of_strongest": 23, "kinetic_energy_and_motion": "Lu 74%, Hf 22%"}, {"frequency_cm-1": 150, "symmetry": "Ag", "area_percent_of_strongest": 45, "kinetic_energy_and_motion": "Lu 53%, Hf 42%"}, {"frequency_cm-1": 159, "symmetry": "Ag", "area_percent_of_strongest": 7, "kinetic_energy_and_motion": "Lu 67%, Hf 27%"}, {"frequency_cm-1": 192, "symmetry": "Ag", "area_percent_of_strongest": 41, "kinetic_energy_and_motion": "Lu 61%, Hf 29%"}, {"frequency_cm-1": 205, "symmetry": "Ag", "area_percent_of_strongest": 14, "kinetic_energy_and_motion": "Hf 54%, Lu 36%"}, {"frequency_cm-1": 286, "symmetry": "Ag", "area_percent_of_strongest": 22, "kinetic_energy_and_motion": "O 90%; stretches Lu–O"}, {"frequency_cm-1": 295, "symmetry": "Ag", "area_percent_of_strongest": 45, "kinetic_energy_and_motion": "O 92%; stretches Lu–O"}, {"frequency_cm-1": 310, "symmetry": "Ag", "area_percent_of_strongest": 15, "kinetic_energy_and_motion": "O 92%"}, {"frequency_cm-1": 333, "symmetry": "Ag", "area_percent_of_strongest": 73, "kinetic_energy_and_motion": "O 96%; stretches Lu–O"}, {"frequency_cm-1": 350, "symmetry": "Ag", "area_percent_of_strongest": 23, "kinetic_energy_and_motion": "O 97%; stretches Lu–O"}, {"frequency_cm-1": 384, "symmetry": "Ag", "area_percent_of_strongest": 80, "kinetic_energy_and_motion": "O 98%; stretches Lu–O"}, {"frequency_cm-1": 398, "symmetry": "Ag", "area_percent_of_strongest": 68, "kinetic_energy_and_motion": "O 96%; stretches Hf–O and Lu–O"}, {"frequency_cm-1": 420, "symmetry": "Ag", "area_percent_of_strongest": 64, "kinetic_energy_and_motion": "O 98%; stretches Lu–O"}, {"frequency_cm-1": 441, "symmetry": "Ag", "area_percent_of_strongest": 43, "kinetic_energy_and_motion": "O 99%; stretches Lu–O"}, {"frequency_cm-1": 457, "symmetry": "Ag", "area_percent_of_strongest": 100, "kinetic_energy_and_motion": "O 99%; stretches Lu–O"}, {"frequency_cm-1": 486, "symmetry": "Ag", "area_percent_of_strongest": 73, "kinetic_energy_and_motion": "O 97%"}, {"frequency_cm-1": 505, "symmetry": "Ag", "area_percent_of_strongest": 33, "kinetic_energy_and_motion": "O 99%; stretches Lu–O and Hf–O"}, {"frequency_cm-1": 535, "symmetry": "Ag", "area_percent_of_strongest": 51, "kinetic_energy_and_motion": "O 99%; stretches Hf–O"}, {"frequency_cm-1": 550, "symmetry": "Ag", "area_percent_of_strongest": 11, "kinetic_energy_and_motion": "O 99%; stretches Lu–O and Hf–O"}, {"frequency_cm-1": 595, "symmetry": "Ag", "area_percent_of_strongest": 5, "kinetic_energy_and_motion": "O 100%; stretches Hf–O"}, {"frequency_cm-1": 644, "symmetry": "Ag", "area_percent_of_strongest": 34, "kinetic_energy_and_motion": "O 99%; stretches Lu–O"}, {"frequency_cm-1": 694, "symmetry": "Ag", "area_percent_of_strongest": 99, "kinetic_energy_and_motion": "O 99%; stretches Hf–O and Lu–O"}, {"frequency_cm-1": 742, "symmetry": "Ag", "area_percent_of_strongest": 9, "kinetic_energy_and_motion": "O 99%; stretches Hf–O"}], "optical_modes_by_where_symmetry_allows_them": {"Raman": "27Ag", "infrared": "27Au"}, "mean_electronic_permittivity": 4.15}, "structure": {"cell": {"a": 6.237, "b": 6.259, "c": 6.438, "alpha": 99.86, "beta": 98.75, "gamma": 99.48}, "sites": [["Lu", "2i", 0.3063, 0.1349, 0.6112], ["Lu", "2i", 0.3882, 0.6986, 0.8662], ["Hf", "1a", 0, 0, 0], ["Hf", "2i", 0.1509, 0.6039, 0.3291], ["O", "2i", 0.0284, 0.6771, 0.8864], ["O", "2i", 0.0822, 0.9185, 0.3075], ["O", "2i", 0.1721, 0.4267, 0.5736], ["O", "2i", 0.3157, 0.0699, 0.941], ["O", "2i", 0.4142, 0.5812, 0.1787], ["O", "2i", 0.4149, 0.8116, 0.5681]], "relaxed_in": "r²SCAN", "starting_structure": "a guess, made by putting other elements into another crystal's structure, and relaxing or resizing it with learned potentials"}, "ground_state": {"method": "r²SCAN", "program": "dft", "energy_above_hull_meV_per_atom": 0, "magnetic_order": "none"}, "notes_on_the_results": {"notes": ["The line at 694 cm⁻¹ is 99% as strong as the strongest, so a small error could make them change places.", "In the vibration at 457 cm⁻¹, with the largest move of an atom taken as 0.1 Å, the first-order changes of length include −0.03 to +0.03 Å for Hf–O (2.04 to 2.19 Å long, and changing most at 2.08) and −0.10 to +0.08 Å for Lu–O (2.17 to 2.54 Å long, and changing most at 2.25).", "For the three strongest lines, the sites with at least 15% of the kinetic energy are: O1 (44%), O4 (31%) and O3 (16%) in the Ag line at 457 cm⁻¹; O5 (33%), O3 (29%) and O4 (25%) in the Ag line at 694 cm⁻¹; O5 (41%), O6 (24%) and O1 (17%) in the Ag line at 384 cm⁻¹. An element's sites are numbered in the structure's order.", "A separate calculation of its harmonic spectrum, by frozen waves, found no imaginary mode at its own wavevectors."]}, "run_times": {"this_property": ["r²SCAN DFPT Γ-point phonons, permittivity and Born charges with their ground state (19 atoms, 48 k-points, further k-points of its own for the field's response): 81 s on 16 vCPUs (AMD EPYC).", "r²SCAN DFPT Raman tensors and χ⁽²⁾ with their ground state (19 atoms, 3×3×3 k-mesh, further k-points of its own for the field's response): 2.4 min on 16 vCPUs (AMD EPYC).", "Together these used 59 vCPU-minutes."]}}